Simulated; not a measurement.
{"material": "P-3m1 Ta₂C(01-11) on P2₁2₁2 As₂SO₆(001)", "family": "metals on semiconductors and insulators", "design": {"substrate": "As2SO6", "film": "Ta2C", "fit": 1}, "method": "One abrupt interface between two stoichiometric slabs in vacuum, at 0 K, with the film strained to the substrate. Indices are on the axes of each space group's standard setting. Each crystal was relaxed beforehand in r²SCAN+rVV10 in VASP. The learned potential PET-MAD ranked its faces and endings, and with D3 chose the arrangement, and but for magnetic metals and some other magnets set the film's thinning and inner displacements and each slab's far face, which DFT holds as they are. r²SCAN+rVV10 in our DFT code (PAW, 480 eV, dipole correction) relaxed up to 6 Å on each side of the interface, and the same atoms of each slab alone, for up to three pairs of endings. The values are those of the pair with the highest work of separation less the cost of its two cuts, which is the potential's less what the bare slabs gain in DFT. Band edges are those of the unstrained bulk crystals in HSE06, plus any spin–orbit shift from r²SCAN in VASP, lined up by the atoms' potentials in each slab's middle, and followed to the interface along any field there.", "check_against_measurements": {"summary": "The barriers were compared with published measurements on 249 pairs, whatever face was measured and with a pair's two barriers related by its measured gap, and were 0.45 eV off for electrons and 0.53 for holes (root mean square), with the largest misses on wide gaps. Their differences between two substrates under one metal beat predicting none, though for electrons only narrowly without the gaps of over 5 eV, but those between two metals on one substrate didn't: they were 0.44 eV off against 0.38, though 70% of those measured at 0.2 eV or more had the right sign. The works were compared with those of 62 pairs, mostly from liquid drops on ceramics or glass and then raised by 28% (the median by which the solid metals' calculated surface energies exceed their liquids' measured surface tensions), and were 0.76 J/m² too high on average, most of all on nitrides, SiC and diamond, and their differences were worse than predicting none (1.04 against 0.54 J/m²). The dipole is unchecked. Where two metals' barriers were calculated to differ by 0.65 eV or more, the measured difference was typically a third of that, so a ranking of metals is the calculation's, and may not hold in real contacts. The 25 electron barriers that were calculated at 0.6 eV or less, with 1.5 eV or more for holes, were 0.5 eV too low on average. About a fifth of the library was added after this comparison: most of its magnets, ordered alloys and semimetals, every crystal of over 24 atoms, and those with Pr, Nd or a noble gas. Eleven electron barriers with those metals, seven of them Cr's, were then 0.77 eV off, or 0.43 without Cr on BN, which was 2.2 eV too low. Three more were stopped unfinished.", "properties": {"electron barrier": {"bar": "missed, with an error in a change of substrate of 0.63 eV, against a bar of 0.40 and 1.31 for predicting no change", "least_change_taken_as_resolved": "0.65 eV"}, "hole barrier": {"bar": "missed, with an error in a change of substrate of 0.80 eV, against a bar of 0.40 and 1.71 for predicting no change", "least_change_taken_as_resolved": "0.8 eV"}}, "failed": {"a barrier's change between two metals on one substrate": "an error of 0.44 eV, against a bar of 0.40 and 0.38 for predicting no change", "work of separation": "an error in a change of 1.04 J/m², against a bar of 0.45 and 0.54 for predicting no change"}}, "known_limit": "Against measurements of liquid metals on crystals with a gap, this method's works of separation did worse than predicting no change. They are those of ideal, clean faces, and can be many times the measured ones, above all on diamond, SiC and nitrides.", "warnings": ["Nothing tests how far the two crystals would react in time, or whether this interface could be grown. Other faces, endings or oxygen contents can give very different values."], "caution": "Some of these results are doubtful; see the notes after them.", "substrate": {"formula": "As2SO6", "space_group": "P2_12_12", "lattice_lengths_A": [4.614, 11.477, 4.665], "face": "(001)", "cells_in_the_ending": 1, "outer_planes_before_relaxing": "O₂, As₂S at 0.8 Å, O₂ at 1.1 Å, O₄ at 1.7 Å", "on_the_relaxed_bare_face": "each element's outermost atom lies at a depth of 0.0 Å for O, 0.8 Å for S and 0.8 Å for As", "hse06_gap_eV": 5.72, "r2scan_rvv10_gap_without_spin_orbit_coupling_eV": 4.84, "spin_orbit_coupling_included": true, "bare_ionisation_energy_eV": 7.84, "bare_electron_affinity_eV": 2.12}, "film": {"formula": "Ta2C", "space_group": "P-3m1", "lattice_lengths_A": [3.103, 3.103, 4.935], "face": "(01-11)", "cells_in_the_ending": 1, "outer_planes_before_relaxing": "TaC, Ta at 0.4 Å, TaC at 2.5 Å, Ta at 2.7 Å", "on_the_relaxed_bare_face": "each element's outermost atom lies at a depth of 0.0 Å for C and 0.1 Å for Ta", "note": "The lattice lengths are the unstrained crystal's, and the bare levels the strained film's.", "bare_work_function_eV": 4.55}, "fit": "6 cells of Ta₂C(01-11) on 2 of As₂SO₆(001), with [2-1-10] along [100], in 105.9 Å² and 234 atoms; the film is strained by +2.1% and −0.9% in the plane and −0.4% along its normal", "values": {"electron_barrier_eV": 3.05, "hole_barrier_eV": 2.67, "work_of_separation_J_per_m2": 1.31, "shortest_distance_across_A": 1.92, "interface_dipole_eV": -0.62}, "standard_errors": {}, "definitions": {"electron_barrier_eV": "The substrate's conduction edge less the Fermi level.", "hole_barrier_eV": "The Fermi level less the substrate's valence edge.", "work_of_separation_J_per_m2": "The energy to part the interface into two relaxed slabs, with the film still strained.", "shortest_distance_across_A": "The shortest distance between an atom of the substrate and one of the film.", "interface_dipole_eV": "How far joining raises the film's levels against the substrate's, from where a common vacuum level puts them."}, "search": ["the learned potential PET-MAD, with D3's dispersion, relaxed 32 placings, and has a work of separation of 1.53 J/m² for this one", "As₂SO₆ ends, before relaxing and in one cell of its face, in O₂, As₂S at 0.8 Å, O₂ at 1.1 Å, O₄ at 1.7 Å", "Ta₂C ends, before relaxing and in one cell of its face, in TaC, Ta at 0.4 Å, TaC at 2.5 Å, Ta at 2.7 Å"], "other_endings": [], "bonding": "shortest distance across 1.92 Å (Ta–O, the film's atom first); contacts within 1.17 times their covalent radii and 0.7 Å of both atoms' shortest: Ta–O 6.6 per nm² at 1.92–2.46 Å, Ta–As 3.8 per nm² at 2.46–3.05 Å", "structure": {"cell_A": [[9.228, 0.0, 0.0], [0.0, 11.477, 0.0], [0.0, 0.0, 43.2]], "symbols": "O O S As As O O O O O O O O As As S O O O O S As As O O O O O O O O As As S O O O O S As As O O O O O O O O As As S O O O O S As As O O O O O O O O As As S O O O O S As As O O O O O O O O As As S O O O O S As As O O O O O O O O As As S O O O O S As As O O O O O O O O As As S O O O O S As As O O O O O O O O As As S O O Ta C Ta Ta C Ta Ta C Ta Ta C Ta Ta C Ta Ta C Ta Ta C Ta Ta C Ta Ta C Ta Ta C Ta Ta C Ta Ta C Ta Ta C Ta Ta C Ta Ta C Ta Ta C Ta Ta C Ta Ta C Ta Ta C Ta Ta C Ta Ta C Ta Ta C Ta Ta C Ta Ta C Ta Ta C Ta Ta C Ta Ta C Ta Ta C Ta Ta C Ta Ta C Ta", "substrate_atoms": 144, "positions_from_the_learned_potential_A": [[2.85, 4.64, 6.88], [1.69, 6.8, 6.87], [2.29, 5.74, 7.63], [3.34, 2.29, 7.67], [1.27, 9.22, 7.67], [0.4, 2.79, 7.93], [4.21, 8.74, 7.93], [3.41, 6.27, 8.54], [1.24, 5.24, 8.64], [1.09, 10.94, 8.52], [3.56, 0.54, 8.49], [2.7, 2.99, 9.18], [1.91, 8.48, 9.15], [1.04, 3.54, 9.44], [3.58, 7.93, 9.42], [0.0, 0.01, 9.45], [0.57, 1.08, 10.24], [4.02, 10.43, 10.23], [2.89, 4.67, 11.55], [1.73, 6.8, 11.54], [2.31, 5.74, 12.32], [3.38, 2.21, 12.39], [1.23, 9.27, 12.39], [0.43, 2.75, 12.67], [4.18, 8.73, 12.67], [3.38, 6.26, 13.26], [1.23, 5.21, 13.26], [1.08, 10.95, 13.29], [3.54, 0.53, 13.29], [2.74, 2.99, 13.88], [1.87, 8.48, 13.88], [1.08, 3.53, 14.16], [3.54, 7.95, 14.16], [0.0, 0.0, 14.23], [0.58, 1.07, 15.01], [4.04, 10.41, 15.01], [2.88, 4.67, 16.21], [1.73, 6.81, 16.21], [2.31, 5.74, 16.99], [3.38, 2.21, 17.05], [1.23, 9.27, 17.05], [0.43, 2.75, 17.33], [4.18, 8.73, 17.33], [3.38, 6.26, 17.93], [1.23, 5.21, 17.93], [1.08, 10.95, 17.95], [3.54, 0.53, 17.95], [2.74, 2.99, 18.55], [1.87, 8.48, 18.55], [1.08, 3.53, 18.82], [3.54, 7.95, 18.82], [0.0, 0.0, 18.89], [0.59, 1.05, 19.68], [4.03, 10.4, 19.66], [2.69, 4.31, 21.11], [1.33, 6.32, 20.82], [2.27, 5.6, 21.62], [3.68, 2.4, 22.13], [1.25, 9.53, 21.43], [0.28, 3.17, 22.97], [4.91, 8.61, 22.08], [3.57, 6.43, 21.76], [1.77, 5.5, 23.08], [9.13, 0.12, 22.83], [3.99, 11.18, 22.75], [2.84, 3.02, 23.68], [2.22, 8.57, 22.55], [1.42, 3.86, 24.09], [3.72, 7.72, 23.07], [9.07, 0.1, 24.26], [1.03, 0.75, 24.89], [3.0, 10.19, 24.71], [7.46, 4.64, 6.88], [6.31, 6.8, 6.87], [6.91, 5.74, 7.63], [7.96, 2.29, 7.67], [5.88, 9.22, 7.67], [5.01, 2.79, 7.93], [8.82, 8.74, 7.93], [8.02, 6.27, 8.54], [5.86, 5.24, 8.64], [5.7, 10.94, 8.52], [8.17, 0.54, 8.49], [7.31, 2.99, 9.18], [6.53, 8.48, 9.15], [5.65, 3.54, 9.44], [8.19, 7.93, 9.42], [4.62, 0.01, 9.45], [5.19, 1.08, 10.24], [8.63, 10.43, 10.23], [7.5, 4.67, 11.55], [6.34, 6.8, 11.54], [6.92, 5.74, 12.32], [8.0, 2.21, 12.39], [5.84, 9.27, 12.39], [5.05, 2.75, 12.67], [8.79, 8.73, 12.67], [8.0, 6.26, 13.26], [5.84, 5.21, 13.26], [5.69, 10.95, 13.29], [8.15, 0.53, 13.29], [7.35, 2.99, 13.88], [6.49, 8.48, 13.88], [5.69, 3.53, 14.16], [8.15, 7.95, 14.16], [4.61, 0.0, 14.23], [5.19, 1.07, 15.01], [8.65, 10.41, 15.01], [7.5, 4.67, 16.21], [6.34, 6.81, 16.21], [6.92, 5.74, 16.99], [8.0, 2.21, 17.05], [5.84, 9.27, 17.05], [5.05, 2.75, 17.33], [8.79, 8.73, 17.33], [8.0, 6.26, 17.93], [5.84, 5.21, 17.93], [5.69, 10.95, 17.95], [8.15, 0.53, 17.95], [7.35, 2.99, 18.55], [6.49, 8.48, 18.55], [5.69, 3.53, 18.82], [8.15, 7.95, 18.82], [4.61, 0.0, 18.89], [5.2, 1.06, 19.68], [8.65, 10.4, 19.68], [7.51, 4.26, 21.64], [6.93, 6.34, 20.59], [7.08, 5.7, 21.86], [7.68, 2.94, 23.0], [6.28, 9.55, 22.58], [5.19, 2.84, 22.51], [8.97, 8.79, 21.91], [8.37, 6.23, 22.59], [5.97, 5.79, 22.76], [5.42, 10.16, 24.43], [7.81, 0.71, 24.79], [7.44, 3.91, 24.46], [7.05, 8.31, 23.56], [4.69, 5.62, 25.1], [8.74, 7.79, 23.42], [4.13, 11.0, 24.16], [4.26, 0.79, 24.88], [9.07, 10.13, 24.73], [4.32, 7.08, 36.27], [4.32, 2.81, 36.33], [2.78, 4.31, 36.03], [4.32, 2.66, 34.02], [2.78, 4.21, 33.92], [4.32, 5.76, 33.74], [2.78, 3.97, 31.73], [4.32, 5.53, 31.55], [2.78, 7.09, 31.37], [4.33, 5.3, 29.38], [2.79, 6.86, 29.18], [2.77, 2.66, 29.09], [2.81, 6.7, 27.05], [1.26, 8.18, 26.79], [4.28, 3.91, 26.84], [5.86, 1.34, 36.27], [5.86, 8.54, 36.33], [4.32, 10.05, 36.03], [5.86, 8.4, 34.02], [4.32, 9.95, 33.92], [5.86, 0.02, 33.74], [4.32, 9.71, 31.73], [5.86, 11.27, 31.55], [4.32, 1.36, 31.37], [5.86, 11.05, 29.35], [4.32, 1.13, 29.2], [4.33, 8.43, 29.07], [4.3, 1.0, 27.03], [2.73, 2.5, 26.84], [5.87, 9.69, 26.73], [7.4, 7.08, 36.27], [7.4, 2.81, 36.33], [5.86, 4.31, 36.03], [7.4, 2.66, 34.02], [5.86, 4.21, 33.92], [7.4, 5.76, 33.74], [5.86, 3.97, 31.73], [7.39, 5.53, 31.55], [5.86, 7.09, 31.37], [7.39, 5.29, 29.36], [5.86, 6.86, 29.2], [5.87, 2.68, 29.06], [5.87, 6.76, 27.06], [4.33, 8.28, 26.85], [7.36, 3.95, 26.38], [8.94, 1.34, 36.27], [8.94, 8.54, 36.33], [7.39, 10.05, 36.03], [8.93, 8.4, 34.02], [7.4, 9.95, 33.92], [8.93, 0.02, 33.74], [7.39, 9.71, 31.73], [8.93, 11.27, 31.55], [7.4, 1.36, 31.37], [8.93, 11.05, 29.34], [7.39, 1.13, 29.17], [7.4, 8.43, 29.08], [7.39, 1.02, 26.99], [5.85, 2.49, 26.8], [8.95, 9.61, 26.74], [1.25, 7.08, 36.27], [1.25, 2.81, 36.33], [8.93, 4.31, 36.03], [1.25, 2.66, 34.02], [8.93, 4.21, 33.92], [1.24, 5.76, 33.74], [8.93, 3.97, 31.73], [1.24, 5.53, 31.55], [8.93, 7.09, 31.37], [1.25, 5.3, 29.38], [8.93, 6.86, 29.2], [8.91, 2.69, 29.06], [8.94, 6.69, 27.1], [7.41, 8.21, 26.77], [1.19, 4.01, 26.8], [2.78, 1.34, 36.27], [2.78, 8.54, 36.33], [1.24, 10.05, 36.03], [2.78, 8.4, 34.02], [1.24, 9.95, 33.92], [2.78, 0.02, 33.74], [1.24, 9.71, 31.73], [2.78, 11.27, 31.55], [1.24, 1.36, 31.37], [2.77, 11.05, 29.35], [1.22, 1.13, 29.2], [1.25, 8.42, 29.08], [1.23, 1.03, 27.02], [8.91, 2.53, 26.83], [2.78, 9.65, 26.75]], "relaxed_positions_A": [[2.85, 4.64, 6.88], [1.69, 6.8, 6.87], [2.29, 5.74, 7.63], [3.34, 2.29, 7.67], [1.27, 9.22, 7.67], [0.4, 2.79, 7.93], [4.21, 8.74, 7.93], [3.41, 6.27, 8.54], [1.24, 5.24, 8.64], [1.09, 10.94, 8.52], [3.56, 0.54, 8.49], [2.7, 2.99, 9.18], [1.91, 8.48, 9.15], [1.04, 3.54, 9.44], [3.58, 7.93, 9.42], [0.0, 0.01, 9.45], [0.57, 1.08, 10.24], [4.02, 10.43, 10.23], [2.89, 4.67, 11.55], [1.73, 6.8, 11.54], [2.31, 5.74, 12.32], [3.38, 2.21, 12.39], [1.23, 9.27, 12.39], [0.43, 2.75, 12.67], [4.18, 8.73, 12.67], [3.38, 6.26, 13.26], [1.23, 5.21, 13.26], [1.08, 10.95, 13.29], [3.54, 0.53, 13.29], [2.74, 2.99, 13.88], [1.87, 8.48, 13.88], [1.08, 3.53, 14.16], [3.54, 7.95, 14.16], [0.0, 0.0, 14.23], [0.58, 1.07, 15.01], [4.04, 10.41, 15.01], [2.88, 4.67, 16.21], [1.73, 6.81, 16.21], [2.31, 5.74, 16.99], [3.38, 2.21, 17.05], [1.23, 9.27, 17.05], [0.43, 2.75, 17.33], [4.18, 8.73, 17.33], [3.38, 6.26, 17.93], [1.23, 5.21, 17.93], [1.08, 10.95, 17.95], [3.54, 0.53, 17.95], [2.74, 2.99, 18.55], [1.87, 8.48, 18.55], [1.08, 3.53, 18.82], [3.54, 7.95, 18.82], [0.0, 0.0, 18.89], [0.58, 1.05, 19.68], [4.03, 10.4, 19.66], [2.63, 4.33, 21.09], [1.2, 6.28, 20.84], [2.17, 5.6, 21.63], [3.65, 2.42, 22.1], [1.18, 9.46, 21.55], [0.31, 3.14, 22.99], [4.76, 8.61, 22.11], [3.44, 6.49, 21.72], [1.74, 5.49, 23.09], [9.13, 0.13, 22.81], [3.93, 11.23, 22.74], [2.87, 3.04, 23.67], [2.1, 8.52, 22.72], [1.42, 3.81, 24.16], [3.64, 7.66, 23.12], [9.05, 0.1, 24.24], [1.01, 0.73, 24.89], [2.95, 10.24, 24.73], [7.46, 4.64, 6.88], [6.31, 6.8, 6.87], [6.91, 5.74, 7.63], [7.96, 2.29, 7.67], [5.88, 9.22, 7.67], [5.01, 2.79, 7.93], [8.82, 8.74, 7.93], [8.02, 6.27, 8.54], [5.86, 5.24, 8.64], [5.7, 10.94, 8.52], [8.17, 0.54, 8.49], [7.31, 2.99, 9.18], [6.53, 8.48, 9.15], [5.65, 3.54, 9.44], [8.19, 7.93, 9.42], [4.62, 0.01, 9.45], [5.19, 1.08, 10.24], [8.63, 10.43, 10.23], [7.5, 4.67, 11.55], [6.34, 6.8, 11.54], [6.92, 5.74, 12.32], [8.0, 2.21, 12.39], [5.84, 9.27, 12.39], [5.05, 2.75, 12.67], [8.79, 8.73, 12.67], [8.0, 6.26, 13.26], [5.84, 5.21, 13.26], [5.69, 10.95, 13.29], [8.15, 0.53, 13.29], [7.35, 2.99, 13.88], [6.49, 8.48, 13.88], [5.69, 3.53, 14.16], [8.15, 7.95, 14.16], [4.61, 0.0, 14.23], [5.19, 1.07, 15.01], [8.65, 10.41, 15.01], [7.5, 4.67, 16.21], [6.34, 6.81, 16.21], [6.92, 5.74, 16.99], [8.0, 2.21, 17.05], [5.84, 9.27, 17.05], [5.05, 2.75, 17.33], [8.79, 8.73, 17.33], [8.0, 6.26, 17.93], [5.84, 5.21, 17.93], [5.69, 10.95, 17.95], [8.15, 0.53, 17.95], [7.35, 2.99, 18.55], [6.49, 8.48, 18.55], [5.69, 3.53, 18.82], [8.15, 7.95, 18.82], [4.61, 0.0, 18.89], [5.19, 1.07, 19.67], [8.65, 10.39, 19.67], [7.53, 4.23, 21.58], [7.05, 6.33, 20.53], [7.06, 5.66, 21.8], [7.72, 2.9, 22.95], [6.16, 9.55, 22.6], [5.19, 2.8, 22.41], [8.88, 8.73, 21.99], [8.26, 6.16, 22.68], [5.86, 5.71, 22.56], [5.37, 10.17, 24.4], [7.8, 0.71, 24.77], [7.41, 3.84, 24.41], [6.91, 8.29, 23.58], [4.9, 5.53, 25.11], [8.6, 7.74, 23.5], [4.08, 11.04, 24.15], [4.24, 0.82, 24.87], [9.06, 10.13, 24.71], [4.33, 7.04, 36.28], [4.33, 2.77, 36.34], [2.78, 4.28, 36.04], [4.32, 2.62, 34.03], [2.79, 4.17, 33.92], [4.32, 5.73, 33.75], [2.78, 3.93, 31.74], [4.32, 5.49, 31.56], [2.78, 7.06, 31.38], [4.34, 5.29, 29.39], [2.8, 6.84, 29.19], [2.76, 2.64, 29.09], [2.83, 6.65, 27.05], [1.27, 8.14, 26.78], [4.23, 3.91, 26.84], [5.86, 1.3, 36.28], [5.86, 8.51, 36.34], [4.32, 10.01, 36.04], [5.86, 8.36, 34.03], [4.32, 9.91, 33.92], [5.86, -0.01, 33.75], [4.32, 9.67, 31.74], [5.86, 11.23, 31.56], [4.32, 1.32, 31.38], [5.85, 11.03, 29.38], [4.32, 1.11, 29.21], [4.34, 8.4, 29.06], [4.3, 0.98, 27.04], [2.72, 2.46, 26.8], [5.88, 9.71, 26.76], [7.4, 7.04, 36.28], [7.4, 2.77, 36.34], [5.86, 4.28, 36.04], [7.4, 2.62, 34.03], [5.86, 4.17, 33.92], [7.4, 5.73, 33.75], [5.86, 3.93, 31.74], [7.4, 5.49, 31.56], [5.86, 7.06, 31.38], [7.41, 5.27, 29.37], [5.87, 6.84, 29.22], [5.87, 2.68, 29.05], [5.91, 6.74, 27.05], [4.35, 8.24, 26.82], [7.34, 3.93, 26.33], [8.94, 1.3, 36.28], [8.94, 8.51, 36.34], [7.4, 10.01, 36.04], [8.94, 8.36, 34.03], [7.4, 9.91, 33.92], [8.94, -0.01, 33.75], [7.4, 9.67, 31.74], [8.94, 11.23, 31.56], [7.4, 1.32, 31.38], [8.93, 11.02, 29.36], [7.39, 1.1, 29.19], [7.41, 8.4, 29.08], [7.38, 0.98, 27.02], [5.83, 2.46, 26.79], [8.94, 9.61, 26.7], [1.25, 7.04, 36.28], [1.25, 2.77, 36.34], [8.94, 4.28, 36.04], [1.25, 2.62, 34.03], [8.94, 4.17, 33.92], [1.25, 5.73, 33.75], [8.94, 3.93, 31.74], [1.25, 5.49, 31.56], [8.94, 7.06, 31.38], [1.26, 5.28, 29.4], [8.95, 6.84, 29.22], [8.89, 2.68, 29.05], [8.96, 6.66, 27.1], [7.42, 8.19, 26.78], [1.18, 4.0, 26.82], [2.79, 1.3, 36.28], [2.79, 8.51, 36.34], [1.25, 10.01, 36.04], [2.79, 8.36, 34.03], [1.25, 9.91, 33.92], [2.78, -0.01, 33.75], [1.25, 9.67, 31.74], [2.78, 11.23, 31.56], [1.25, 1.32, 31.38], [2.77, 11.02, 29.36], [1.22, 1.11, 29.19], [1.26, 8.39, 29.07], [1.2, 1.04, 27.01], [8.89, 2.51, 26.81], [2.82, 9.62, 26.72]], "largest_force_eV_per_A": 0.145}, "notes_on_the_results": {"warnings": ["The joined cell has rearranged, moving an atom of As in As₂SO₆ by 2.7 Å, and another search could end elsewhere.", "The crystals have begun to react or mix, and the values include that. These atoms have lost at least half of their shortest bonds to their own crystal, and are bonded to the other: 1 O of As₂SO₆ (from As to Ta) and 1 As of As₂SO₆ (from O to Ta)."]}, "run_times": ["structure search with the learned potential PET-MAD and D3 (234 atoms): 882 s on 16 vCPUs (AMD EPYC).", "r²SCAN+rVV10 potentials and edges of a bulk crystal in our DFT code (18 atoms): 10 s on 16 vCPUs (Intel Xeon).", "HSE06 band edges of a bulk crystal in our DFT code (18 atoms): 16 s on 16 vCPUs (AMD EPYC).", "r²SCAN+rVV10 relaxation of a slab in our DFT code, 3 runs (90 to 234 atoms): 87 to 1,674 s each on 16 vCPUs (AMD EPYC, Intel Xeon).", "r²SCAN+rVV10 single point of a slab in our DFT code (234 atoms): 315 s on 60 vCPUs (AMD EPYC).", "r²SCAN+rVV10 single point of a slab in our DFT code, 2 runs (90 to 144 atoms): 65 to 245 s each on 16 vCPUs (AMD EPYC)."]}